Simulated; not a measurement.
{"material": "Pmc2₁ InGaN₂(010) [wurtzite (10-10)] on Pbcn BiVO₄(010)", "family": "junctions of semiconductors and insulators", "design": {"substrate": "BiVO4 Pbcn", "film": "InGaN2", "fit": 1}, "method": "One abrupt interface between two stoichiometric slabs in vacuum, at 0 K, with the film strained to the substrate. Indices are on the axes of each space group's standard setting. Each crystal was relaxed beforehand in r²SCAN+rVV10 in VASP. The learned potential PET-MAD ranked its faces and endings, and with D3 chose the arrangement, and but for magnetic metals and some other magnets set the film's thinning and inner displacements and each slab's far face, which DFT holds as they are. r²SCAN+rVV10 in our DFT code (PAW, 480 eV, dipole correction) relaxed up to 6 Å on each side of the interface, and the same atoms of each slab alone, for up to three pairs of endings. The values are those of the pair with the highest work of separation less the cost of its two cuts, which is the potential's less what the bare slabs gain in DFT. Band edges are those of the unstrained bulk crystals in HSE06, plus any spin–orbit shift, lined up by the atoms' potentials in each slab's middle, and followed to the interface along any field there. The spin–orbit shifts of BiVO₄ are HSE06's own, on that build. They're how far the whole zone's edges move, against the mean potential, when the coupling is turned on. The spin–orbit shifts of InGaN₂ are from r²SCAN in VASP.", "check_against_measurements": {"summary": "The valence offsets were compared with published measurements on 103 pairs, whatever face was measured, and the conduction offsets on 40, many of them derived from measured gaps. They were 0.91 and 0.93 eV off (root mean square). Half of the valence offsets were within 0.38 eV, but 19 missed by over 1 eV, and the worst by 3.9 eV. Sorted afterwards, those with a face that is said to be made neutral by a partly filled plane, or with a warning of a field, did no better than predicting no change, and those with a gap of over 6 eV were about 1.2 eV off. The work and the dipole are unchecked. About a fifth of the library was added after this comparison: most of its magnets, ordered alloys and semimetals, every crystal of over 24 atoms, and those with Pr, Nd or a noble gas.", "properties": {"valence offset": {"bar": "missed, with a mean error in a change of 0.92 eV, against a bar of 0.35 and 1.76 for predicting no change", "least_change_taken_as_resolved": "0.95 eV"}, "conduction offset": {"bar": "missed, with a mean error in a change of 0.70 eV, against a bar of 0.35 and 1.42 for predicting no change", "least_change_taken_as_resolved": "0.95 eV"}}}, "warnings": ["Under this face, InGaN₂'s ordered cell has planes with unlike shares of In and Ga, where a random alloy's are alike. So its bare levels and the values belong to this ordering and ending, and needn't be the alloy's.", "InGaN₂ is a small ordered cell, which stands for a crystal whose mixed atoms are usually disordered. Its gap and band edges may differ from a random one's by a few tenths of an eV.", "Nothing tests how far the two crystals would react in time, or whether this interface could be grown. Other faces, endings or oxygen contents can give very different values."], "caution": "Some of these results are doubtful; see the notes after them.", "substrate": {"formula": "BiVO4", "space_group": "Pbcn", "lattice_lengths_A": [5.014, 11.925, 5.257], "face": "(010)", "cells_in_the_ending": 1, "outer_planes_before_relaxing": "O₂, BiV at 1.0 Å, O₂ at 1.9 Å, O₂ at 2.7 Å", "on_the_relaxed_bare_face": "each element's outermost atom lies at a depth of 0.0 Å for O, 1.0 Å for V and 1.0 Å for Bi", "hse06_gap_eV": 3.38, "r2scan_rvv10_gap_without_spin_orbit_coupling_eV": 2.7, "spin_orbit_coupling_included": true, "bare_ionisation_energy_eV": 8.1, "bare_electron_affinity_eV": 4.72}, "film": {"formula": "InGaN2", "space_group": "Pmc2_1", "lattice_lengths_A": [3.341, 5.848, 5.45], "face": "(010)", "cells_in_the_ending": 1, "outer_planes_before_relaxing": "InN, GaN at 1.0 Å, GaN at 2.8 Å", "on_the_relaxed_bare_face": "each element's outermost atom lies at a depth of 0.0 Å for N, 0.1 Å for In and 0.9 Å for Ga", "note": "The lattice lengths are the unstrained crystal's, and the bare levels the strained film's.", "hse06_gap_eV": 1.59, "r2scan_rvv10_gap_without_spin_orbit_coupling_eV": 0.82, "spin_orbit_coupling_included": true, "bare_ionisation_energy_eV": 5.7, "bare_electron_affinity_eV": 4.11}, "fit": "3 cells of InGaN₂(010) on 2 of BiVO₄(010), with [001] along [001], in 52.7 Å² and 192 atoms; the film is strained by +0.0% and −3.5% in the plane and +1.4% along its normal", "values": {"valence_offset_eV": 1.67, "conduction_offset_eV": -0.11, "work_of_separation_J_per_m2": 1.18, "shortest_distance_across_A": 2.14, "interface_dipole_eV": -0.72, "alignment": "between types I and II, as the two conduction edges are nearly level"}, "standard_errors": {}, "definitions": {"valence_offset_eV": "The film's valence edge less the substrate's.", "conduction_offset_eV": "The film's conduction edge less the substrate's.", "work_of_separation_J_per_m2": "The energy to part the interface into two relaxed slabs, with the film still strained.", "shortest_distance_across_A": "The shortest distance between an atom of the substrate and one of the film.", "interface_dipole_eV": "How far joining raises the film's levels against the substrate's, from where a common vacuum level puts them."}, "search": ["the learned potential PET-MAD, with D3's dispersion, relaxed 32 placings of 2 pairs of endings, and has a work of separation of 1.14 J/m² for this one", "BiVO₄ ends, before relaxing and in one cell of its face, in O₂, BiV at 1.0 Å, O₂ at 1.9 Å, O₂ at 2.7 Å", "InGaN₂ ends, before relaxing and in one cell of its face, in InN, GaN at 1.0 Å, GaN at 2.8 Å", "InGaN₂'s indices are on its ordered cell's axes, and its (010) is the (10-10) face of its parent wurtzite"], "other_endings": ["in the same DFT with InGaN₂ ending in GaN, InN at 1.0 Å, which ranks 0.16 J/m² behind: valence offset +1.37 eV, conduction offset −0.42 eV, dipole −0.10 eV and work of separation 1.16 J/m², with a bare ionisation energy of 6.63 eV for InGaN₂ and Ga–O nearest across (its joined cell's furthest atom, of O, moved 0.87 Å)"], "bonding": "shortest distance across 2.14 Å (In–O, the film's atom first); contacts within 1.17 times their covalent radii and 0.7 Å of both atoms' shortest: In–O 5.7 per nm² at 2.14–2.21 Å, N–Bi 3.8 per nm² at 2.28–2.44 Å", "structure": {"cell_A": [[0.0, 5.257, 0.0], [-10.028, 0.0, 0.0], [0.0, 0.0, 60.48]], "symbols": "O O Bi V O O O O V Bi O O O O Bi V O O O O V Bi O O O O Bi V O O O O V Bi O O O O Bi V O O O O V Bi O O O O Bi V O O O O V Bi O O O O Bi V O O O O V Bi O O O O Bi V O O O O V Bi O O O O Bi V O O O O V Bi O O In N Ga N N Ga N In In N Ga N N Ga N In In N Ga N N Ga N In In N Ga N N Ga N In In N Ga N N Ga N In In N Ga N N Ga N In In N Ga N N Ga N In In N Ga N N Ga N In In N Ga N N Ga N In In N Ga N N Ga N In In N Ga N N Ga N In In N Ga N N Ga N In", "substrate_atoms": 96, "positions_from_the_learned_potential_A": [[-1.75, 0.2, 7.32], [-3.27, 2.43, 7.32], [-5.01, 3.94, 8.29], [-2.51, 1.31, 8.27], [-1.23, 2.21, 9.19], [-3.78, 0.42, 9.19], [-3.81, 3.08, 10.04], [-1.2, 4.8, 10.03], [-2.51, 3.94, 10.88], [-5.01, 1.32, 10.98], [-3.22, 5.05, 11.91], [-1.79, 2.84, 11.91], [-4.28, 2.41, 13.26], [-0.74, 0.21, 13.26], [-2.51, 3.94, 14.16], [-5.01, 1.31, 14.31], [-3.74, 0.44, 15.17], [-1.28, 2.19, 15.17], [-1.28, 4.82, 15.98], [-3.74, 3.07, 15.98], [-5.01, 3.94, 16.83], [-2.51, 1.31, 16.99], [-0.74, 2.84, 17.88], [-4.28, 5.04, 17.88], [-1.77, 0.21, 19.23], [-3.24, 2.41, 19.23], [-5.01, 3.94, 20.12], [-2.51, 1.31, 20.27], [-1.23, 2.19, 21.13], [-3.79, 0.44, 21.13], [-3.79, 3.07, 21.94], [-1.23, 4.82, 21.94], [-2.51, 3.94, 22.8], [-5.01, 1.31, 22.95], [-3.24, 5.04, 23.84], [-1.77, 2.84, 23.84], [-4.28, 2.42, 25.2], [-0.8, 0.24, 25.2], [-2.53, 3.96, 26.01], [-5.02, 1.33, 26.27], [-3.66, 0.46, 27.03], [-1.29, 2.3, 27.11], [-1.15, 5.1, 27.79], [-3.85, 2.95, 27.91], [-5.15, 3.91, 28.63], [-2.48, 1.38, 28.88], [-1.16, 3.34, 29.61], [-4.25, 4.81, 29.74], [-6.76, 0.2, 7.32], [-8.29, 2.43, 7.32], [-10.03, 3.94, 8.29], [-7.52, 1.31, 8.27], [-6.24, 2.21, 9.19], [-8.8, 0.42, 9.19], [-8.83, 3.08, 10.04], [-6.21, 4.8, 10.03], [-7.52, 3.94, 10.88], [-0.0, 1.32, 10.98], [-8.24, 5.05, 11.91], [-6.81, 2.84, 11.91], [-9.29, 2.41, 13.26], [-5.75, 0.21, 13.26], [-7.52, 3.94, 14.16], [0.0, 1.31, 14.31], [-8.75, 0.44, 15.17], [-6.29, 2.19, 15.17], [-6.29, 4.82, 15.98], [-8.75, 3.07, 15.98], [0.0, 3.94, 16.83], [-7.52, 1.31, 16.99], [-5.75, 2.84, 17.88], [-9.29, 5.04, 17.88], [-6.78, 0.21, 19.23], [-8.26, 2.41, 19.23], [0.0, 3.94, 20.12], [-7.52, 1.31, 20.27], [-6.24, 2.19, 21.13], [-8.8, 0.44, 21.13], [-8.8, 3.07, 21.94], [-6.24, 4.82, 21.94], [-7.52, 3.94, 22.8], [0.0, 1.31, 22.95], [-8.26, 5.04, 23.84], [-6.78, 2.84, 23.84], [-9.21, 2.26, 25.39], [-5.78, 0.28, 25.16], [-7.43, 3.96, 25.99], [-0.04, 1.19, 26.36], [-8.83, 0.12, 27.15], [-6.26, 2.29, 27.1], [-6.08, 4.96, 27.66], [-8.9, 2.74, 28.14], [-9.97, 4.04, 28.63], [-7.52, 1.36, 29.19], [-6.32, 3.22, 29.72], [-9.04, 4.82, 29.83], [-4.74, 0.98, 52.97], [-4.74, 4.2, 53.16], [-6.41, 3.76, 52.28], [-6.41, 1.85, 52.07], [-6.41, 4.47, 50.42], [-6.41, 1.12, 50.25], [-4.74, 1.63, 49.37], [-4.74, 3.79, 49.32], [-4.74, 1.15, 47.28], [-4.74, 4.25, 47.21], [-6.41, 3.75, 46.28], [-6.41, 1.83, 46.17], [-6.41, 4.46, 44.49], [-6.41, 1.12, 44.38], [-4.74, 1.62, 43.45], [-4.74, 3.77, 43.38], [-4.74, 1.15, 41.34], [-4.74, 4.25, 41.28], [-6.41, 3.75, 40.35], [-6.41, 1.83, 40.24], [-6.41, 4.46, 38.55], [-6.41, 1.12, 38.45], [-4.74, 1.62, 37.52], [-4.74, 3.77, 37.45], [-4.75, 1.16, 35.4], [-4.75, 4.27, 35.36], [-6.42, 3.78, 34.44], [-6.43, 1.87, 34.31], [-6.43, 4.54, 32.65], [-6.35, 1.19, 32.48], [-4.7, 1.66, 31.65], [-4.74, 3.74, 31.65], [-8.08, 0.98, 52.97], [-8.08, 4.2, 53.16], [-9.75, 3.76, 52.28], [-9.75, 1.85, 52.07], [-9.75, 4.47, 50.42], [-9.75, 1.12, 50.25], [-8.08, 1.63, 49.37], [-8.08, 3.79, 49.32], [-8.08, 1.15, 47.28], [-8.08, 4.25, 47.21], [-9.75, 3.75, 46.28], [-9.75, 1.83, 46.17], [-9.75, 4.46, 44.49], [-9.75, 1.12, 44.38], [-8.08, 1.62, 43.45], [-8.08, 3.77, 43.38], [-8.08, 1.15, 41.34], [-8.08, 4.25, 41.28], [-9.75, 3.75, 40.35], [-9.75, 1.83, 40.24], [-9.75, 4.46, 38.55], [-9.75, 1.12, 38.45], [-8.08, 1.62, 37.52], [-8.08, 3.77, 37.45], [-8.09, 1.16, 35.4], [-8.08, 4.27, 35.37], [-9.74, 3.74, 34.45], [-9.74, 1.83, 34.25], [-9.74, 4.46, 32.67], [-9.78, 1.1, 32.41], [-8.07, 1.66, 31.47], [-8.07, 3.78, 31.6], [-1.4, 0.98, 52.97], [-1.39, 4.2, 53.16], [-3.07, 3.76, 52.28], [-3.07, 1.85, 52.07], [-3.07, 4.47, 50.42], [-3.07, 1.12, 50.25], [-1.4, 1.63, 49.37], [-1.4, 3.79, 49.32], [-1.4, 1.15, 47.28], [-1.4, 4.25, 47.21], [-3.07, 3.75, 46.28], [-3.07, 1.83, 46.17], [-3.07, 4.46, 44.49], [-3.07, 1.12, 44.38], [-1.4, 1.62, 43.45], [-1.4, 3.77, 43.38], [-1.4, 1.15, 41.34], [-1.4, 4.25, 41.28], [-3.07, 3.75, 40.35], [-3.07, 1.83, 40.24], [-3.07, 4.46, 38.55], [-3.07, 1.12, 38.45], [-1.4, 1.62, 37.52], [-1.4, 3.77, 37.45], [-1.37, 1.14, 35.4], [-1.38, 4.25, 35.37], [-3.07, 3.74, 34.48], [-3.06, 1.83, 34.36], [-3.07, 4.45, 32.7], [-3.08, 1.11, 32.53], [-1.45, 1.5, 31.57], [-1.41, 3.61, 31.74]], "relaxed_positions_A": [[-1.75, 0.2, 7.32], [-3.27, 2.43, 7.32], [-5.01, 3.94, 8.29], [-2.51, 1.31, 8.27], [-1.23, 2.21, 9.19], [-3.78, 0.42, 9.19], [-3.81, 3.08, 10.04], [-1.2, 4.8, 10.03], [-2.51, 3.94, 10.88], [-5.01, 1.32, 10.98], [-3.22, 5.05, 11.91], [-1.79, 2.84, 11.91], [-4.28, 2.41, 13.26], [-0.74, 0.21, 13.26], [-2.51, 3.94, 14.16], [-5.01, 1.31, 14.31], [-3.74, 0.44, 15.17], [-1.28, 2.19, 15.17], [-1.28, 4.82, 15.98], [-3.74, 3.07, 15.98], [-5.01, 3.94, 16.83], [-2.51, 1.31, 16.99], [-0.74, 2.84, 17.88], [-4.28, 5.04, 17.88], [-1.77, 0.21, 19.23], [-3.24, 2.41, 19.23], [-5.01, 3.94, 20.12], [-2.51, 1.31, 20.27], [-1.23, 2.19, 21.13], [-3.79, 0.44, 21.13], [-3.79, 3.07, 21.94], [-1.23, 4.82, 21.94], [-2.51, 3.94, 22.8], [-5.01, 1.31, 22.95], [-3.24, 5.04, 23.84], [-1.77, 2.84, 23.84], [-4.32, 2.51, 25.18], [-0.91, 0.45, 25.3], [-2.69, 3.89, 26.05], [-5.01, 1.34, 26.27], [-3.66, 0.52, 26.96], [-1.14, 2.6, 27.06], [-1.0, 5.52, 28.09], [-3.86, 3.02, 27.83], [-5.2, 3.86, 28.59], [-2.38, 1.47, 29.26], [-1.35, 3.51, 29.54], [-4.33, 4.77, 29.73], [-6.76, 0.2, 7.32], [-8.29, 2.43, 7.32], [-10.03, 3.94, 8.29], [-7.52, 1.31, 8.27], [-6.24, 2.21, 9.19], [-8.8, 0.42, 9.19], [-8.83, 3.08, 10.04], [-6.21, 4.8, 10.03], [-7.52, 3.94, 10.88], [-0.0, 1.32, 10.98], [-8.24, 5.05, 11.91], [-6.81, 2.84, 11.91], [-9.29, 2.41, 13.26], [-5.75, 0.21, 13.26], [-7.52, 3.94, 14.16], [0.0, 1.31, 14.31], [-8.75, 0.44, 15.17], [-6.29, 2.19, 15.17], [-6.29, 4.82, 15.98], [-8.75, 3.07, 15.98], [0.0, 3.94, 16.83], [-7.52, 1.31, 16.99], [-5.75, 2.84, 17.88], [-9.29, 5.04, 17.88], [-6.78, 0.21, 19.23], [-8.26, 2.41, 19.23], [0.0, 3.94, 20.12], [-7.52, 1.31, 20.27], [-6.24, 2.19, 21.13], [-8.8, 0.44, 21.13], [-8.8, 3.07, 21.94], [-6.24, 4.82, 21.94], [-7.52, 3.94, 22.8], [0.0, 1.31, 22.95], [-8.26, 5.04, 23.84], [-6.78, 2.84, 23.84], [-8.91, 2.04, 25.7], [-5.74, 0.34, 25.11], [-7.43, 3.81, 26.0], [-0.11, 1.21, 26.55], [-9.04, -0.38, 27.16], [-6.26, 2.29, 27.2], [-6.06, 4.94, 27.6], [-9.05, 2.43, 28.43], [-9.91, 3.99, 28.59], [-7.45, 1.32, 29.35], [-6.42, 3.23, 29.74], [-8.99, 4.66, 29.84], [-4.72, 0.98, 52.98], [-4.72, 4.2, 53.18], [-6.39, 3.76, 52.29], [-6.39, 1.85, 52.09], [-6.39, 4.47, 50.44], [-6.39, 1.12, 50.27], [-4.72, 1.64, 49.39], [-4.72, 3.79, 49.34], [-4.72, 1.15, 47.29], [-4.72, 4.25, 47.22], [-6.39, 3.75, 46.29], [-6.39, 1.83, 46.19], [-6.39, 4.46, 44.5], [-6.39, 1.12, 44.39], [-4.72, 1.63, 43.46], [-4.72, 3.77, 43.4], [-4.72, 1.15, 41.36], [-4.72, 4.25, 41.29], [-6.39, 3.75, 40.36], [-6.39, 1.83, 40.25], [-6.39, 4.46, 38.57], [-6.39, 1.12, 38.46], [-4.72, 1.63, 37.53], [-4.72, 3.77, 37.46], [-4.72, 1.16, 35.42], [-4.72, 4.27, 35.37], [-6.39, 3.77, 34.45], [-6.4, 1.86, 34.33], [-6.39, 4.52, 32.67], [-6.32, 1.18, 32.52], [-4.67, 1.66, 31.64], [-4.72, 3.75, 31.64], [-8.06, 0.98, 52.98], [-8.06, 4.2, 53.18], [-9.73, 3.76, 52.29], [-9.73, 1.85, 52.09], [-9.73, 4.47, 50.44], [-9.73, 1.12, 50.27], [-8.06, 1.64, 49.39], [-8.06, 3.79, 49.34], [-8.06, 1.15, 47.29], [-8.06, 4.25, 47.22], [-9.73, 3.75, 46.29], [-9.73, 1.83, 46.19], [-9.73, 4.46, 44.5], [-9.73, 1.12, 44.39], [-8.06, 1.63, 43.46], [-8.06, 3.77, 43.4], [-8.06, 1.15, 41.36], [-8.06, 4.25, 41.29], [-9.73, 3.75, 40.36], [-9.73, 1.83, 40.25], [-9.73, 4.46, 38.57], [-9.73, 1.12, 38.46], [-8.06, 1.63, 37.53], [-8.06, 3.77, 37.46], [-8.08, 1.16, 35.41], [-8.07, 4.26, 35.37], [-9.73, 3.74, 34.45], [-9.74, 1.83, 34.24], [-9.72, 4.45, 32.66], [-9.75, 1.09, 32.42], [-8.04, 1.64, 31.53], [-8.03, 3.76, 31.61], [-1.38, 0.98, 52.98], [-1.37, 4.2, 53.18], [-3.04, 3.76, 52.29], [-3.05, 1.85, 52.09], [-3.05, 4.47, 50.44], [-3.05, 1.12, 50.27], [-1.37, 1.64, 49.39], [-1.37, 3.79, 49.34], [-1.37, 1.15, 47.29], [-1.37, 4.25, 47.22], [-3.05, 3.75, 46.29], [-3.05, 1.83, 46.19], [-3.05, 4.46, 44.5], [-3.05, 1.12, 44.39], [-1.37, 1.63, 43.46], [-1.37, 3.77, 43.4], [-1.37, 1.15, 41.36], [-1.37, 4.25, 41.29], [-3.05, 3.75, 40.36], [-3.05, 1.83, 40.25], [-3.05, 4.46, 38.57], [-3.05, 1.12, 38.46], [-1.37, 1.63, 37.53], [-1.37, 3.77, 37.46], [-1.35, 1.14, 35.42], [-1.36, 4.25, 35.37], [-3.04, 3.74, 34.47], [-3.03, 1.83, 34.36], [-3.03, 4.46, 32.69], [-3.08, 1.11, 32.55], [-1.44, 1.51, 31.5], [-1.37, 3.67, 31.68]], "largest_force_eV_per_A": 0.05}, "notes_on_the_results": {"warnings": ["The comparison with measurements had no search of the whole zone, and took every spin–orbit shift from r²SCAN, so it doesn't test how the edges of BiVO₄ are found here."]}, "run_times": ["structure search with the learned potential PET-MAD and D3 (192 atoms): 394 s on 16 vCPUs (AMD EPYC).", "r²SCAN+rVV10 potentials and edges of a bulk crystal in our DFT code, 2 runs (8 to 24 atoms): 4 to 9 s each on 16 vCPUs (AMD EPYC).", "HSE06 band edges of a bulk crystal in our DFT code (24 atoms): 12 s on 60 vCPUs (AMD EPYC).", "HSE06 band edges of a bulk crystal in our DFT code (8 atoms): 22 s on 16 vCPUs (AMD EPYC).", "r²SCAN+rVV10 relaxation of a slab in our DFT code, 5 runs (96 to 192 atoms): 82 to 2,691 s each on 16 vCPUs (AMD EPYC, Intel Xeon).", "r²SCAN+rVV10 single point of a slab in our DFT code, 5 runs (96 to 192 atoms): 58 to 449 s each on 16 vCPUs (Intel Xeon).", "HSE06 band edges of BiVO₄, at listed points and over the zone, in our DFT code (24 atoms): 27 s on 16 vCPUs (AMD EPYC).", "HSE06 band edges of BiVO₄ over the zone, without and with spin–orbit coupling, each started from r²SCAN, in our DFT code (24 atoms): 334 s on 16 vCPUs (Intel Xeon).", "HSE06 band edges of InGaN₂, at listed points and over the zone, in our DFT code (8 atoms): 9 s on 16 vCPUs (AMD EPYC)."]}